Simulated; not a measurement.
{"property": "segregation of a dopant, solute or vacancy to a planar fault", "host": "CdS", "host_structure": "wurtzite", "fault": "I2 stacking fault on (0 0 0 1)", "guest": "Cl on a site of S, at a charge of +1", "series": ["Guests on sites of S at the I2 stacking fault on (0 0 0 1) in wurtzite CdS"], "definition": "A segregation energy is that of the cell with the guest at a site, less that with it at the reference, 13.1 Å from the fault's middle. A negative one means that the fault binds the guest. The cell has a uniform background of opposite charge, and no free carriers. The record is for this charge alone, which needn't be the stable one. The fault is polar: in r²SCAN an electron's potential energy steps by −0.079 eV across it, as the height rises towards the cation face. So a positive guest lies 0.079 eV higher anywhere above the fault, until free carriers screen the step. Its energies are shifted to count from the crystal on the other side, with the repeated cell's own field taken out. Every method takes r²SCAN's step, so they agree more than they otherwise would.", "method": "r²SCAN, with plane waves and PAW, in a fixed periodic cell of 192 sites, in which the faults lie 27 Å apart and the guest 14.4 Å from its images. The learned potential PET-MAD, which knows no charge, relaxed 20 starts, with the guest or its neighbours pushed off each site. r²SCAN relaxed every atom, from each ideal site, shaken and without symmetry. The plane waves faded out smoothly about a cutoff of 390 eV, with Gaussian smearing of 0.01 eV, and energies are taken to zero width. The k-mesh was 2×2×1, shifted off Γ. The DFT code's search for lower electronic states ran on each final structure, and included magnetic ones. HSE06 and PBEsol repeated the main sites as single points on r²SCAN's structures, at 390 and 390 eV. The structures were scaled by 0.991 for PBEsol, which brings the pure host to that functional's own volume. There is no spin–orbit coupling, and no vibration or temperature. Neighbours are listed out to 3.10 Å, or to 1.22 times the nearest one's distance if that is more.", "known_errors": "No segregation energy has been checked against a measurement. Wider or longer cells moved ten guests' energies by 0.003 eV (3%) on average, and at most by 0.019. A search with about three times the starts, and harder shakes, changed one of 32 cases drawn at random by over 0.01 eV: an interstitial H, by 0.08. None of those guests had a lone pair.", "segregation_energy_on_the_site_nearest_the_fault's_middle_eV": {"r2SCAN": 0.031, "HSE06": 0.029, "PBEsol": 0.034}, "agreement": "The methods agree on the sign. They span 0.005, or 16% of their mean size.", "lowest_site_near_the_fault": {"height_ang": -3.8, "segregation_energy_eV": {"r2SCAN": 0.003, "HSE06": 0.001, "PBEsol": 0.005}}, "sites": [{"height_ang": -0.42, "segregation_energy_eV": {"r2SCAN": 0.031, "HSE06": 0.029, "PBEsol": 0.034}, "r2SCAN": {"without_the_guest": {"stacking": "cubic", "neighbours_ang": "3 Cd at 2.545, 1 Cd at 2.550", "bader_charge_e": -0.94}, "neighbours_ang": "3 Cd at 2.779, 1 Cd at 2.817", "move_off_the_site_ang": 0.01, "bader_charge_e": -0.67, "gap_on_a_mesh_that_misses_the_band_edges_eV": 2.03}}, {"height_ang": 2.97, "segregation_energy_eV": {"r2SCAN": 0.072, "HSE06": 0.071, "PBEsol": 0.071}, "r2SCAN": {"without_the_guest": {"stacking": "cubic", "neighbours_ang": "4 Cd at 2.547", "bader_charge_e": -0.94}, "neighbours_ang": "3 Cd at 2.782, 1 Cd at 2.806", "move_off_the_site_ang": 0.0, "bader_charge_e": -0.67, "gap_on_a_mesh_that_misses_the_band_edges_eV": 2.02}}, {"height_ang": -3.8, "segregation_energy_eV": {"r2SCAN": 0.003, "HSE06": 0.001, "PBEsol": 0.005}, "r2SCAN": {"without_the_guest": {"stacking": "hexagonal", "neighbours_ang": "3 Cd at 2.544, 1 Cd at 2.549", "bader_charge_e": -0.94}, "neighbours_ang": "3 Cd at 2.777, 1 Cd at 2.810", "move_off_the_site_ang": 0.01, "bader_charge_e": -0.67, "gap_on_a_mesh_that_misses_the_band_edges_eV": 2.06}}, {"height_ang": -10.57, "segregation_energy_eV": {"r2SCAN": 0.0}, "r2SCAN": {"without_the_guest": {"stacking": "hexagonal", "neighbours_ang": "4 Cd at 2.546", "bader_charge_e": -0.95}, "neighbours_ang": "3 Cd at 2.776, 1 Cd at 2.812", "move_off_the_site_ang": 0.0, "bader_charge_e": -0.67, "gap_on_a_mesh_that_misses_the_band_edges_eV": 2.11}}, {"height_ang": 13.12, "role": "the reference", "stands_at_eV": 0.079, "r2SCAN": {"without_the_guest": {"stacking": "hexagonal", "neighbours_ang": "4 Cd at 2.546", "bader_charge_e": -0.95}, "neighbours_ang": "3 Cd at 2.776, 1 Cd at 2.812", "move_off_the_site_ang": 0.0, "bader_charge_e": -0.67, "gap_on_a_mesh_that_misses_the_band_edges_eV": 2.09}}], "clean_fault_r2SCAN": {"energy_mJ_per_m2": 12.5, "expansion_along_the_normal_ang": 0.011, "volume_for_each_site_ang3": 25.41}, "perfect_crystal_r2SCAN": {"space_group": "P6_3mc (186)", "unstrained_cell_to_which_the_indices_refer": {"a_ang": 4.164, "b_ang": 4.164, "c_ang": 6.765, "alpha": 90.0, "beta": 90.0, "gamma": 120.0}, "bulk_modulus_at_fixed_shape_and_sites_GPa": 60, "unstrained_gap_eV": 1.64}, "structures_r2SCAN": {"about": "The atoms are those nearest the guest, in Å from it, with z along the fault's normal.", "cell_ang": [[12.492, -7.212, 0.0], [0.0, 14.424, 0.0], [-2.082, -1.202, 27.071]], "at_a_height_of_-0.42_ang": ["Cl 0.000 0.000 0.000", "Cd 2.272 1.312 0.917", "Cd 0.000 -2.624 0.917", "Cd -2.272 1.312 0.917", "Cd 0.000 0.000 -2.817", "S -2.069 1.194 3.405", "S -2.104 -1.215 -3.377", "S 2.069 1.194 3.405", "S 0.000 2.430 -3.376", "S 2.104 -1.215 -3.376", "S 0.000 -2.389 3.405", "S 4.170 -0.021 -0.015", "S 2.067 3.622 -0.015", "S -2.103 -3.601 -0.015", "S 2.103 -3.601 -0.015", "S -4.170 -0.021 -0.015", "S -2.067 3.622 -0.015"], "at_the_reference": ["Cl 0.000 0.000 0.000", "Cd -2.273 -1.312 0.906", "Cd -0.001 2.624 0.906", "Cd 2.272 -1.312 0.907", "Cd -0.001 0.000 -2.812", "S 2.104 -1.215 -3.371", "S -2.105 -1.215 -3.371", "S 0.000 2.431 -3.371", "S -2.080 -1.200 3.397", "S 0.000 2.401 3.397", "S 2.079 -1.201 3.397", "S 2.107 3.600 -0.016", "S 4.171 0.025 -0.016", "S -2.064 -3.625 -0.016", "S 2.063 -3.625 -0.016", "S -4.171 0.025 -0.016", "S -2.108 3.600 -0.016", "Cd -0.001 0.000 4.245"]}, "run_times": ["r²SCAN relaxation of the perfect crystal, in the DFT code (4 atoms): 13 s on 8 vCPUs (AMD EPYC).", "r²SCAN relaxation of a fault, with single points of it and of the perfect crystal, in the DFT code, 2 runs (16 to 28 atoms): 48 to 84 s each on 16 vCPUs (AMD EPYC).", "a search of a guest's sites and forms on the learned potential PET-MAD (192 atoms): 58 s on 16 vCPUs (Intel Xeon).", "r²SCAN runs of the wide cell without a guest, in the DFT code, 2 runs (192 atoms): 50 to 212 s each on 16 vCPUs (AMD EPYC, Intel Xeon).", "r²SCAN relaxation and single point of a guest at one site, in the DFT code, 5 runs (192 atoms): 348 to 529 s each on 16 vCPUs (AMD EPYC, Intel Xeon).", "HSE06 single points on r²SCAN's structures, in the DFT code (192 atoms): 3,347 s on 32 vCPUs (AMD EPYC).", "PBEsol search for the perfect crystal's volume, in the DFT code (4 atoms): 5 s on 8 vCPUs (AMD EPYC).", "PBEsol single points on r²SCAN's structures, in the DFT code, 4 runs (192 atoms): 247 to 415 s each on 16 vCPUs (AMD EPYC 9755, Intel Xeon 6975P-C)."]}